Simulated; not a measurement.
{"reaction": "RhCl(CO)2 + CH3OH → Rh(CH3O)(CO)2 + HCl", "what": "Protolysis in the gas: the CH3O of CH3OH takes the place of Cl on Rh, and that leaves with its H.", "about": "One reaction of two uncharged molecules in the gas. The first is a precursor for atomic layer or chemical vapour deposition, a fragment of one or the product of its earlier exchanges, and the other a co-reactant, etchant, by-product or radical that it may meet. Such reactions run where doses overlap, and are only analogues of those on a surface. The reaction was listed by rule, so the same pair may react faster in another way, and its molecules may never have been made. Each is taken as a monomer, though some, such as BH3 and many of Al's, dimerise. Formulas show which atoms are joined, and no multiple bonds.", "method": {"program": "PySCF 2.15.1, in Gaussian basis sets with density fitting. Elements beyond Kr have scalar-relativistic core potentials, and lighter ones no relativity.", "search": "The learned potential OrbMol-v2 searched each molecule's shapes, conformers and spins. It sought the path from random guesses with the bonds half made, and by drawing the free molecules together, and followed each saddle down on both sides. Isomers of one complex are taken to interconvert freely.", "structures": "The lowest few forms of each molecule and the lowest path's saddles were relaxed in ωB97X-D3(BJ), in def2-TZVP with def2-SVP on C and H. So were that path's intermediates, and the reactants' complex and the deepest one where the potential binds them by over 34 kJ/mol, in one whole spin. That functional also gave the harmonic vibrations (by finite differences), the dipoles, the Mayer bond orders and the Hirshfeld charges, whose free atoms are spherical, spin-restricted Hartree–Fock ones.", "energies": "Single points on those structures in def2-TZVPD, with no counterpoise correction. ωB97M-V is the main method, and each molecule has the spin that is lowest in it. Open shells are unrestricted, and so is a singlet saddle, pair's complex or molecule with a partly filled d shell, where ωB97X-D3(BJ) finds that lower. Those states were tested for stability only in that functional, from which the others start. The d⁰ molecules of Cr, Ru and Os were tested too, unless a doubt says otherwise, but are taken as open shells only where all four functionals prefer that by 8 kJ/mol or more, since exact exchange favours it. Other singlet molecules are restricted and untested. r²SCAN has no exact exchange, and usually puts barriers too low. Spin–orbit coupling is left out, but for the levels of free O, OH and halogen atoms, which are from separate first-order PBE0 runs in our DFT code.", "CCSD(T)": "On restricted Hartree–Fock orbitals with a frozen core, in def2-TZVPP, plus MP2's change on going to def2-QZVPP. It isn't extrapolated to a complete basis. Transition metals' outer s and p shells, and the d shells of Ga to Br and In to I, are correlated in these valence bases with no counterpoise correction, which overbinds their saddles and complexes (by up to 26 kJ/mol, or 39%, in a few tests in MP2).", "thermal_terms": "Ideal gases at 1 bar, of rigid rotors with unscaled harmonic vibrations, each in one conformer. The entropy of modes under about 100 cm⁻¹ is damped by Grimme's formula. All the methods share these terms.", "rates": "Transition-state theory from the free reactants over each saddle, with Eckart's tunnelling. That is in series with their meeting, as hard spheres 5 Å across, and with the products' parting, by detailed balance with such a meeting (or for a single product, with its falling apart at kT/h). They're forward rates, in the limit of high pressure, with any complex in a steady state. An error of 10 kJ/mol changes one eightfold at 300 °C. The shared entropies' error can be tenfold too, and isn't in the spread."}, "known_errors": ["Against measurements on small molecules, ωB97M-V missed three of our five marks. Its reaction enthalpies are off by 7 kJ/mol on average (8%) in 27 cases with no transition metal, which passed, and by 20 (24%) in 14 with one, which missed. Its 16 rates of abstraction are off threefold on average, which passed. Its 12 other rates are off twentyfold, and their changes between like cases by 106%, which missed. The worst are its only two of transition metals: Ti(NMe2)4 with NH3 is ten million times too slow, for no known reason, and Fe(CO)4 with H2, which changes spin, 20,000 times too fast. Its 20 activation energies are off by 7 kJ/mol (42%), which missed. In that order CCSD(T), which lacks that Ti case, is off by 6%, 16%, elevenfold, eightfold and 21%. Four more cases have no calculated rate. Nearly all the rates are of silanes and germanes, and none is of Mo, W, Ru, Rh or Ir, nor of an exchange between centres, a silylation, an addition to an oxo or a transfer of O.", "In 47 random cases with a rate, most of them small, a separate search from other random starts gave one over ten times higher in 1 (2%), by 300,000 times, and over ten times lower in 2.", "DFT refines only the potential's lowest saddle for a stage, unless that fails. "], "molecules": {"RhCl(CO)2": {"spin": "singlet", "reacting_bonds": ["Rh–Cl 2.24 Å, order 0.84"], "charges_e": ["Rh +0.27"], "dipole_D": 3.4, "symmetry_number": 1}, "CH3OH": {"spin": "singlet", "reacting_bonds": ["H–O 0.96 Å, order 0.98"], "dipole_D": 1.78, "symmetry_number": 1}, "Rh(CH3O)(CO)2": {"search": "This form is from a further search, which started from a like molecule's form. It's 20 kJ/mol under the first search's in ωB97M-V, from which the path was sought.", "spin": "singlet", "reacting_bonds": ["Rh–O 1.98 Å, order 0.59"], "charges_e": ["Rh +0.22"], "dipole_D": 2.17, "symmetry_number": 1}, "HCl": {"spin": "singlet", "reacting_bonds": ["H–Cl 1.28 Å, order 0.99"], "dipole_D": 1.26, "symmetry_number": 1}}, "reaction_enthalpy_at_298_K_kJ_mol": {"ωB97M-V": 57.3, "PW6B95-D3(BJ)": 57.4, "PBE0-D3(BJ)": 58.2, "r²SCAN-D4": 46.8, "CCSD(T)": 49.8, "range": "11.4 kJ/mol, 21% of their mean size", "signs": "agree"}, "of_which_zero_point_kJ_mol": -13.1, "reaction_entropy_at_298_K_J_mol_K": -35.2, "ωB97M-V_reaction_free_energy_at_1_bar_kJ_mol": {"100 °C": 70.3, "200 °C": 73.6, "300 °C": 76.7, "400 °C": 79.6}, "paths": [{"whole_spin": "singlet", "tries": 64, "path": "The lowest found. A lower one may exist.", "stages": [{"no_barrier": "On the potential the free products can fall together into the reactants' complex with no barrier. ωB97X-D3(BJ) single points at 24 places on that approach, from +23 to -203 kJ/mol over those molecules in their lowest spins, show none over 4 kJ/mol, though one between two of them wouldn't show, and that functional and basis tend to bind more than ωB97M-V does."}], "lowest_complexes_found": [{"what": "the reactants' complex", "enthalpy_over_the_free_reactants_at_298_K_kJ_mol": {"ωB97M-V": -118.3, "PW6B95-D3(BJ)": -110.7, "PBE0-D3(BJ)": -113.1, "r²SCAN-D4": -120.3, "range": "9.6 kJ/mol, 8% of their mean size", "signs": "agree"}, "entropy_at_298_K_J_mol_K": -161.9, "parting": ["Rh–Cl 2.32 Å, order 0.70", "H–O 0.98 Å, order 0.90"], "forming": ["Rh–O 2.14 Å, order 0.32", "H–Cl 2.30 Å, order 0.09"], "charge_on_the_first_reactants_atoms_e": -0.16}]}], "rates": {"no_saddle": "The methods enter only by the reaction's free energy, so their agreement says nothing of the rate's error.", "°C": [200, 300], "log10_rate_constant_cm3_per_molecule_and_s": {"PW6B95-D3(BJ)": [-19.3, -15.5], "PBE0-D3(BJ)": [-19.4, -17.6, -16.4, -15.5], "r²SCAN-D4": [-17.8, -15.3, -14.6], "CCSD(T)": [-18.2, -16.6, -15.6, -14.9]}, "ωB97M-V_log10_chance_per_collision": [-9.9, -8.1, -7.0, -6.2], "ωB97M-V_limited_at_300_°C_by": "the products' parting, so this is only a ceiling, and the need to line up can make the real rate far lower"}, "run_times": ["search over shapes, conformers and spins, with the learned potential OrbMol-v2, 4 runs (2 to 10 atoms): 10 to 31 s each on 4 vCPUs (AMD EPYC, Intel Xeon).", "ωB97X-D3(BJ) relaxations and vibrations, and single points in four functionals, in PySCF, 2 runs (6 to 10 atoms): 296 to 1,873 s each on 16 vCPUs (AMD EPYC).", "ωB97X-D3(BJ) relaxations and vibrations, and single points in four functionals, in PySCF, 2 runs (2 to 6 atoms): 8 to 31 s each on 4 vCPUs (AMD EPYC).", "ωB97X-D3(BJ) relaxations and vibrations, and single points in four functionals, in PySCF (10 atoms): 391 s on 8 vCPUs (AMD EPYC).", "search for a reaction's path, with the learned potential OrbMol-v2 (12 atoms): 242 s on 16 vCPUs (Intel Xeon).", "ωB97X-D3(BJ) single points along a path, in PySCF (12 atoms): 653 s on 8 vCPUs (AMD EPYC).", "ωB97X-D3(BJ) relaxation of a complex, its vibrations, and single points in four functionals, in PySCF (12 atoms): 858 s on 8 vCPUs (AMD EPYC).", "CCSD(T) in a triple-zeta basis, and MP2 in that and a quadruple-zeta one, in PySCF (6 atoms): 564 s on 8 vCPUs (AMD EPYC).", "CCSD(T) in a triple-zeta basis, and MP2 in that and a quadruple-zeta one, in PySCF, 2 runs (2 to 6 atoms): 4 to 21 s each on 4 vCPUs (AMD EPYC).", "CCSD(T) in a triple-zeta basis, and MP2 in that and a quadruple-zeta one, in PySCF (10 atoms): 1,536 s on 16 vCPUs (AMD EPYC)."]}